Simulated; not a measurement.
{"property": "nucleation of a metal on a surface: a small cluster, flat against heaped", "metal": "Au", "atoms": 5, "substrate": "bare InP(110)", "series": ["Au clusters on bare InP(110), by the number of atoms", "Clusters of 5 atoms on bare InP(110), by the metal", "Clusters of 5 Au atoms, by the substrate"], "slab": "The slab was cut from the bulk crystal, with 5 atomic layers and a bare, relaxed back. The lowest 2 are held. Its cell has 60 atoms.", "method": "Plane-wave PAW DFT, with a dipole correction, a 2×2 k-mesh shifted off Γ and 0.03 eV of Gaussian smearing, from which the energies are extrapolated to none. r²SCAN+rVV10 (cutoff 450 eV) chose the structures. PBEsol (420 eV) and rev-vdW-DF2 (420 eV) relaxed those again wherever they give a value, with no wider search. All are on r²SCAN+rVV10's lattice. In the DFT code each final energy had a search for lower electronic states with collinear spins, which doesn't try every magnetic order. There is no spin–orbit, zero-point or thermal term, and no vibrations were calculated. The free atom is in each method's lowest state, which needn't be the real atom's.", "search": "The learned potentials PET-MAD-S v1.6.0 and PET-OMat-S v1.0.0 (with D3) and a third one relaxed 470 random, grown and altered starts, and any that split or came within 4.3 Å of its periodic image was dropped. r²SCAN+rVV10 at 450 eV on a 1×1 k-mesh shifted off Γ began to relax 23 of their low structures, and went on with 9, of which 5 had the full settings. A potential also chose some of the relaxations' steps, but every structure here ends on DFT's own forces (at most 0.06 eV/Å, or 0.08 in the other relaxed methods).", "definitions": "A cluster is heaped if an atom sits on top of others, or stands over 1.2 Å above one and clearly further from the slab, so an upright one counts. Any other is called flat, and can be tilted, puckered or even three-dimensional. Either may be a saddle. One under which a bond of the slab has parted counts apart, as reacted. Reactions, alloying and defects weren't searched for. But for their difference, the energies are of the lower of flat and heaped, and a positive binding is a gain.", "known_errors": "This method missed our own marks against measurements. In r²SCAN+rVV10, dimers' binding on metals had a median error of 47% (0.09 eV; always guessing the measured median gives 34%), too strong in 6 of 14, with the right sign in 10 of 11 changes over 0.1 eV. Lone atoms' binding, nearly all on metals, had a median error of 26% (0.53 eV; always guessing the measured median gives 15%), too strong in 21 of 26, with the right sign in 48 of 62 changes over 0.1 eV. Whether the flat cluster of six is the lower gave the observed wetting in 50 of 59 pairs, and wrongly said 'wets' in 9 and 'does not wet' in 0, while guessing that metals alone are wetted gets 50. No nitride, silica or passivated face was among these. A search of twice the effort from another seed, on 25 random pairs of this sort, ended over 0.1 eV lower for 8 of 129 structures and as much higher for 1 (by at most 1.2 eV, or 11% of that one's binding against free atoms). It found 6 forms that the first hadn't, and missed 3. With a denser mesh (and a metal one layer thicker) or a wider sheet, the binding per atom of 12 clusters of four against free atoms moved by at most 0.09 eV (2%). Heaped less flat moved by at most 0.11 eV (10% of its mean size), but for one case whose new search missed the lowest heap, by 2.0 eV.", "doubts": ["Some of these results are doubtful; see the notes after them."], "note": "Its flat form's atoms differ in height by 1.1 Å, so that form isn't a level layer.", "energies_eV": {"heaped less flat, for the whole cluster (positive if flat is lower)": {"r²SCAN+rVV10": 0.74, "PBEsol": 0.67, "rev-vdW-DF2": 0.61}, "binding per atom, against lone adatoms": {"r²SCAN+rVV10": 0.59, "PBEsol": 0.58, "rev-vdW-DF2": 0.52}, "binding of the last atom, against a lone adatom": {"r²SCAN+rVV10": 0.63, "PBEsol": 0.56, "rev-vdW-DF2": 0.55}, "energy per atom over the bulk metal": {"r²SCAN+rVV10": 0.61, "PBEsol": 0.55, "rev-vdW-DF2": 0.48}, "binding per atom, against free atoms": {"r²SCAN+rVV10": 3.21, "PBEsol": 3.18, "rev-vdW-DF2": 2.89}, "binding against two clusters, of 3 and 2 atoms": {"r²SCAN+rVV10": 0.25, "PBEsol": -0.02, "rev-vdW-DF2": 0.17}}, "agreement_on_the_sign": {"heaped less flat, for the whole cluster (positive if flat is lower)": "all 3 methods agree", "binding per atom, against lone adatoms": "all 3 methods agree"}, "reacted_over_the_lowest_intact_in_r²SCAN+rVV10_eV": -0.44, "structures_in_r²SCAN+rVV10": {"surface_cell_ang": [[12.49, 0.0], [0.0, 11.77]], "flat": {"shape": "planar", "raised_atoms": 0, "distances_between_neighbours_ang": [2.66, 2.66, 2.68, 2.69, 2.84, 2.87, 2.88], "each_atom's_nearest_in_the_slab_ang": ["In 2.74", "P 2.32", "In 2.74", "P 2.28", "P 2.32"], "heights_over_the_clean_slab's_highest_atom_but_H_ang": [2.12, 1.03, 2.11, 1.09, 1.03], "largest_move_of_a_slab_atom_but_H_ang": 0.81, "bader_charge_e": -0.74, "atoms'_Hirshfeld_moments_muB": [0.0, 0.0, 0.0, 0.0, 0.0], "moment_of_the_cell_muB": 1.0, "highest_filled_and_lowest_empty_level_on_the_mesh_from_the_vacuum_eV": [-4.85, -4.15], "binding_within_the_cluster_lifted_off_and_frozen_eV": 8.92, "binding_of_that_frozen_cluster_to_the_slab_eV": 7.11, "distance_to_its_periodic_image_ang": 6.7, "atoms_from_its_middle_ang": ["Au -1.42 1.18 0.64", "Au -2.87 -0.76 -0.44", "Au 1.42 1.19 0.63", "Au 0.00 -0.85 -0.39", "Au 2.87 -0.76 -0.44"], "nearest_slab_atoms_ang": ["P 0.01 -2.69 -1.74", "P 4.14 -2.36 -1.53", "P -4.14 -2.37 -1.55", "In 2.09 2.08 -1.87", "In -2.08 2.08 -1.86"]}, "heaped": {"shape": "three-dimensional", "raised_atoms": 1, "distances_between_neighbours_ang": [2.6, 2.63, 2.69, 2.81, 2.86, 2.96], "each_atom's_nearest_in_the_slab_ang": ["In 2.65", "P 4.16", "P 2.36", "P 2.27", "P 2.39"], "heights_over_the_clean_slab's_highest_atom_but_H_ang": [2.29, 3.56, 1.02, 1.66, 1.04], "largest_move_of_a_slab_atom_but_H_ang": 0.71, "bader_charge_e": -0.91, "atoms'_Hirshfeld_moments_muB": [0.0, 0.0, 0.0, 0.0, 0.2], "moment_of_the_cell_muB": 1.0, "highest_filled_and_lowest_empty_level_on_the_mesh_from_the_vacuum_eV": [-5.29, -4.83], "binding_within_the_cluster_lifted_off_and_frozen_eV": 7.83, "binding_of_that_frozen_cluster_to_the_slab_eV": 7.46, "distance_to_its_periodic_image_ang": 6.0, "atoms_from_its_middle_ang": ["Au 0.12 -1.21 0.37", "Au 0.05 1.16 1.64", "Au 0.91 -3.38 -0.89", "Au -1.73 1.02 -0.25", "Au 0.65 2.40 -0.87"], "nearest_slab_atoms_ang": ["P -2.50 0.24 -2.23", "P 1.55 -5.38 -1.97", "P 1.55 0.62 -2.20", "In -0.31 -1.17 -2.24", "In -0.41 4.70 -2.08"]}, "reacted": {"shape": "planar", "distances_between_neighbours_ang": [2.68, 2.7, 2.7, 3.01], "each_atom's_nearest_in_the_slab_ang": ["P 2.34, In 2.68", "P 2.52", "P 2.33, In 2.67", "P 2.40, In 2.69", "P 2.35, P 2.45"], "heights_over_the_clean_slab's_highest_atom_but_H_ang": [0.89, 0.87, 0.83, 0.91, 0.62], "slab_bonds_parted": {"In–P": 2}, "largest_move_of_a_slab_atom_but_H_ang": 1.33, "bader_charge_e": -1.35, "atoms'_Hirshfeld_moments_muB": [0.0, 0.0, 0.1, 0.0, 0.1], "moment_of_the_cell_muB": 1.0, "highest_filled_and_lowest_empty_level_on_the_mesh_from_the_vacuum_eV": [-4.58, -4.32], "distance_to_its_periodic_image_ang": 6.2, "atoms_from_its_middle_ang": ["Au -2.23 -1.99 0.07", "Au 0.37 -1.26 0.05", "Au 0.46 1.44 0.01", "Au 2.99 -1.82 0.08", "Au -1.60 3.62 -0.20"], "nearest_slab_atoms_ang": ["P 0.74 3.71 -0.42", "P -3.55 -3.66 -0.91", "P 4.52 -3.42 -0.86", "P -3.59 2.36 -0.87", "P 0.35 -3.62 -0.84", "In 2.80 0.64 -0.99", "In -1.88 0.47 -0.93", "In -1.61 6.34 -0.97", "In 0.45 -2.22 -3.07", "In 2.49 -4.83 -1.41"]}}, "lone_adatom": {"binding_against_the_free_atom_eV": {"r²SCAN+rVV10": 2.62, "PBEsol": 2.59, "rev-vdW-DF2": 2.37}, "in_r²SCAN+rVV10": {"each_atom's_nearest_in_the_slab_ang": ["P 2.36"], "heights_over_the_clean_slab's_highest_atom_but_H_ang": [0.65], "largest_move_of_a_slab_atom_but_H_ang": 0.47, "bader_charge_e": -0.31, "atoms'_Hirshfeld_moments_muB": [0.3], "moment_of_the_cell_muB": 1.0, "highest_filled_and_lowest_empty_level_on_the_mesh_from_the_vacuum_eV": [-5.26, -4.65]}}, "free_atom's_unpaired_electrons": {"r²SCAN+rVV10": 1.0, "PBEsol": 1.0, "rev-vdW-DF2": 1.0, "HSE06+D3(BJ)": 1.0}, "bulk_metal_cohesive_energy_eV": {"r²SCAN+rVV10": 3.82, "PBEsol": 3.73, "rev-vdW-DF2": 3.37}, "clean_slab_in_r²SCAN+rVV10": {"band_edges_from_the_vacuum_on_a_2x2_mesh_through_Gamma_eV": [-5.41, -4.07]}, "other_runs": "Those of the lone adatom, the clean slab and the other references are in this pair's record of two atoms, and each smaller cluster's in its own.", "notes_on_the_results": {"doubts": ["Under the flat cluster, a slab atom over 4.5 Å away moved by 0.8 Å, so its energy may include a change of the surface itself.", "With 4 and 5 Au a reacted structure lies lower in r²SCAN+rVV10, so the intact ones that the energies use are only metastable.", "The program questioned the state or energy of the lone adatom in PBEsol (unconfirmed_state)."]}, "run_times": ["relaxations with a learned potential, and not DFT, 5 runs (65 atoms): 1 to 26 s each on one shared H100.", "search for a cluster's structures on the learned potential PET-MAD-S v1.6.0 (65 atoms): 395 s on 8 vCPUs (AMD EPYC).", "search for a cluster's structures on the learned potential PET-OMat-S v1.0.0 (65 atoms): 313 s on 8 vCPUs (AMD EPYC).", "r²SCAN+rVV10 points of a first look at a cluster, in the DFT code, 13 runs (65 atoms): 11 to 29 s each on one H100.", "r²SCAN+rVV10 points of a first look at a cluster (first steps chosen on PET-OMat-S v1.0.0, corrected to them), in the DFT code, 6 runs (65 atoms): 17 to 28 s each on one H100.", "r²SCAN+rVV10 points of a first look at a cluster (first steps chosen on PET-MAD-S v1.6.0, corrected to them), in the DFT code, 4 runs (65 atoms): 19 to 28 s each on one H100.", "r²SCAN+rVV10 points that relax a cluster, in the DFT code, 6 runs (65 atoms): 8 to 12 s each on one H100.", "r²SCAN+rVV10 points that relax a cluster (first steps chosen on PET-OMat-S v1.0.0, corrected to them), in the DFT code, 3 runs (65 atoms): 14 to 19 s each on one H100.", "r²SCAN+rVV10 points that relax a cluster, with the search for lower states, in the DFT code, 3 runs (65 atoms): 23 to 29 s each on one H100.", "r²SCAN+rVV10 points that relax a cluster, with the search for lower states (first steps chosen on PET-OMat-S v1.0.0, corrected to them), in the DFT code, 2 runs (65 atoms): 25 to 34 s each on one H100.", "PBEsol points that relax a cluster, with the search for lower states, in the DFT code, 2 runs (65 atoms): 17 to 21 s each on one H100.", "rev-vdW-DF2 points that relax a cluster, with the search for lower states, in the DFT code, 2 runs (65 atoms): 21 s each on one H100.", "r²SCAN+rVV10 single points of a cluster lifted off its slab, with the search for lower states, in the DFT code, 2 runs (5 atoms): 9 to 10 s each on one H100."]}